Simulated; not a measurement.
{"property": "segregation of a dopant, solute or vacancy to a planar fault", "host": "ZnSe", "host_structure": "zinc-blende", "fault": "coherent twin boundary on (1 1 1)", "guest": "Cl on a site of Se, at a charge of +1", "series": ["Guests on sites of Se at the coherent twin boundary on (1 1 1) in zinc-blende ZnSe"], "definition": "A segregation energy is that of the cell with the guest at a site, less that with it at the reference, 7.8 Å from the fault's middle. A negative one means that the fault binds the guest. The twin is a rotated one, which keeps the crystal's polarity. The cell has a uniform background of opposite charge, and no free carriers. The record is for this charge alone, which needn't be the stable one. The fault is polar: in r²SCAN an electron's potential energy steps by +0.006 eV across it, as the height rises towards the cation face. So a positive guest lies 0.006 eV higher anywhere below the fault, until free carriers screen the step. Its energies are shifted to count from the crystal on the other side, with the repeated cell's own field taken out. Every method takes r²SCAN's step, so they agree more than they otherwise would.", "method": "r²SCAN, with plane waves and PAW, in a fixed periodic cell of 240 sites, in which the faults lie 16 Å apart and the guest 13.9 Å from its images. The learned potential PET-MAD, which knows no charge, relaxed 20 starts, with the guest or its neighbours pushed off each site. r²SCAN relaxed every atom, from each ideal site, shaken and without symmetry. The plane waves faded out smoothly about a cutoff of 450 eV, with Gaussian smearing of 0.01 eV, and energies are taken to zero width. The k-mesh was 2×2×1, shifted off Γ. The DFT code's search for lower electronic states ran on each final structure, and included magnetic ones. HSE06 and PBEsol repeated the main sites as single points on r²SCAN's structures, at 390 and 390 eV. The structures were scaled by 0.994 for PBEsol, which brings the pure host to that functional's own volume. There is no spin–orbit coupling, and no vibration or temperature. Neighbours are listed out to 2.99 Å, or to 1.22 times the nearest one's distance if that is more.", "known_errors": "No segregation energy has been checked against a measurement. Wider or longer cells moved ten guests' energies by 0.003 eV (3%) on average, and at most by 0.019. A search with about three times the starts, and harder shakes, changed one of 32 cases drawn at random by over 0.01 eV: an interstitial H, by 0.08. None of those guests had a lone pair.", "segregation_energy_on_the_site_nearest_the_fault's_middle_eV": {"r2SCAN": -0.014, "HSE06": -0.011, "PBEsol": -0.015}, "agreement": "The methods agree on the sign. They span 0.004, or 30% of their mean size.", "sites": [{"height_ang": 1.23, "segregation_energy_eV": {"r2SCAN": -0.014, "HSE06": -0.011, "PBEsol": -0.015}, "r2SCAN": {"without_the_guest": {"stacking": "hexagonal", "neighbours_ang": "3 Zn at 2.454, 1 Zn at 2.459", "bader_charge_e": -0.84}, "neighbours_ang": "3 Zn at 2.628, 1 Zn at 2.646", "move_off_the_site_ang": 0.0, "bader_charge_e": -0.68, "gap_on_a_mesh_that_misses_the_band_edges_eV": 2.32}}, {"height_ang": -2.05, "segregation_energy_eV": {"r2SCAN": 0.004, "HSE06": 0.006, "PBEsol": 0.005}, "r2SCAN": {"without_the_guest": {"stacking": "cubic", "neighbours_ang": "4 Zn at 2.455", "bader_charge_e": -0.84}, "neighbours_ang": "3 Zn at 2.631, 1 Zn at 2.645", "move_off_the_site_ang": 0.01, "bader_charge_e": -0.68, "gap_on_a_mesh_that_misses_the_band_edges_eV": 2.31}}, {"height_ang": 4.5, "segregation_energy_eV": {"r2SCAN": 0.001}, "r2SCAN": {"without_the_guest": {"stacking": "cubic", "neighbours_ang": "4 Zn at 2.454", "bader_charge_e": -0.84}, "neighbours_ang": "3 Zn at 2.628, 1 Zn at 2.645", "move_off_the_site_ang": 0.0, "bader_charge_e": -0.68, "gap_on_a_mesh_that_misses_the_band_edges_eV": 2.31}}, {"height_ang": -5.32, "segregation_energy_eV": {"r2SCAN": 0.006}, "r2SCAN": {"without_the_guest": {"stacking": "cubic", "neighbours_ang": "4 Zn at 2.454", "bader_charge_e": -0.84}, "neighbours_ang": "3 Zn at 2.629, 1 Zn at 2.641", "move_off_the_site_ang": 0.0, "bader_charge_e": -0.68, "gap_on_a_mesh_that_misses_the_band_edges_eV": 2.31}}, {"height_ang": 7.77, "role": "the reference", "stands_at_eV": 0.0, "r2SCAN": {"without_the_guest": {"stacking": "cubic", "neighbours_ang": "4 Zn at 2.454", "bader_charge_e": -0.84}, "neighbours_ang": "3 Zn at 2.629, 1 Zn at 2.641", "move_off_the_site_ang": 0.0, "bader_charge_e": -0.68, "gap_on_a_mesh_that_misses_the_band_edges_eV": 2.31}}], "clean_fault_r2SCAN": {"energy_mJ_per_m2": 9.2, "expansion_along_the_normal_ang": 0.012, "volume_for_each_site_ang3": 22.76}, "perfect_crystal_r2SCAN": {"space_group": "F-43m (216)", "unstrained_cell_to_which_the_indices_refer": {"a_ang": 5.667, "b_ang": 5.667, "c_ang": 5.667, "alpha": 90.0, "beta": 90.0, "gamma": 90.0}, "bulk_modulus_at_fixed_shape_and_sites_GPa": 65, "unstrained_gap_eV": 1.88}, "structures_r2SCAN": {"about": "The atoms are those nearest the guest, in Å from it, with z along the fault's normal.", "cell_ang": [[12.021, -6.94, 0.0], [0.0, 13.88, 0.0], [0.0, 0.0, 32.739]], "at_a_height_of_1.23_ang": ["Cl 0.000 0.000 0.000", "Zn -2.146 1.239 0.873", "Zn 2.147 1.239 0.874", "Zn 0.000 -2.480 0.874", "Zn 0.000 0.000 -2.646", "Se -1.988 1.147 3.275", "Se 1.988 1.147 3.275", "Se 0.000 -2.296 3.275", "Se 1.985 3.477 -0.014", "Se 4.004 -0.020 -0.014", "Se -4.004 -0.020 -0.014", "Se -1.985 3.477 -0.014", "Se -2.019 -3.458 -0.014", "Se 2.020 -3.458 -0.014", "Se 2.016 1.163 -3.270", "Se 0.000 -2.328 -3.270", "Se -2.016 1.164 -3.270"], "at_the_reference": ["Cl 0.000 0.000 0.000", "Zn 0.000 -2.477 0.876", "Zn 2.146 1.239 0.877", "Zn -2.148 1.240 0.877", "Zn 0.000 0.000 -2.641", "Se 1.988 1.148 3.277", "Se 0.000 -2.295 3.277", "Se -1.989 1.148 3.277", "Se 1.988 3.476 -0.016", "Se 4.004 -0.016 -0.016", "Se -2.016 -3.459 -0.016", "Se 2.015 -3.459 -0.016", "Se -4.005 -0.016 -0.016", "Se -1.989 3.476 -0.016", "Se -2.015 -1.163 -3.264", "Se 2.015 -1.163 -3.264", "Se 0.000 2.327 -3.264"]}, "run_times": ["r²SCAN relaxation of the perfect crystal, in the DFT code (2 atoms): 9 s on 8 vCPUs (AMD EPYC).", "r²SCAN relaxation of a fault, with single points of it and of the perfect crystal, in the DFT code, 2 runs (20 to 44 atoms): 309 to 900 s each on 16 vCPUs (Intel Xeon).", "a search of a guest's sites and forms on the learned potential PET-MAD (240 atoms): 89 s on 16 vCPUs (AMD EPYC).", "r²SCAN runs of the wide cell without a guest, in the DFT code, 2 runs (240 atoms): 180 to 770 s each on 16 vCPUs (Intel Xeon).", "r²SCAN relaxation and single point of a guest at one site, in the DFT code, 5 runs (240 atoms): 1,418 to 3,673 s each on 16 vCPUs (AMD EPYC, Intel Xeon).", "HSE06 single points on r²SCAN's structures, in the DFT code (240 atoms): 145 s on one H100.", "PBEsol search for the perfect crystal's volume, in the DFT code (2 atoms): 4 s on 8 vCPUs (AMD EPYC).", "PBEsol single points on r²SCAN's structures, in the DFT code, 3 runs (240 atoms): 366 to 686 s each on 16 vCPUs (AMD EPYC, Intel Xeon, Intel Xeon 6975P-C)."]}